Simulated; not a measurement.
{"formula": "SrSb2F12", "space_group": "P-1", "property": "dielectric response", "method": {"name": "r²SCAN perturbation theory for the field, and r²SCAN+rVV10 finite displacements for the vibrations, at 0 K", "program": "dft", "known_error": "In our tests against measurements, in r²SCAN, electronic permittivities of main-group and closed-shell compounds were typically 4% too high (65 crystals), and static ones under 20 were 4% off (85, mostly measured at room temperature)."}, "notes": ["The indices and the reflectance, at normal incidence, hold well below the gap and above the vibrations, and the polarisability is by Clausius and Mossotti's relation. A single permittivity is a mean over directions, and the single index and the reflectance follow from the mean electronic permittivity. The principal indices are listed lowest first, and the birefringence is their spread.", "Tensors have x along a and y in the plane of a and b, and a Born tensor is that of the atom at its site's listed position, with a row for each direction of the field. An element's sites are numbered in the structure's order.", "The listed frequencies are harmonic, at Γ and transverse, with each degenerate set given once. Stability away from Γ wasn't calculated.", "The values leave out spin–orbit coupling.", "The remaining notes are on the crystal's structure and ground state.", "The gap of a halide in r²SCAN+rVV10 is typically 25 to 35% too narrow, by our tests."], "caution": "The crystal's structure or ground state is in some doubt; see the notes after the results.", "values": {"static_permittivity": 6.46, "electronic_permittivity": 2.21, "ionic_permittivity": 4.26, "refractive_index": 1.48, "principal_refractive_indices": [1.476, 1.481, 1.499], "birefringence": 0.023, "reflectance_below_the_gap": 0.038, "electronic_polarisability_Å3_per_formula_unit": 13.4, "static_permittivity_tensor": [[6.84, -0.06, -0.02], [-0.06, 7.42, 0.11], [-0.02, 0.11, 5.13]], "electronic_permittivity_tensor": [[2.2, 0.01, -0.02], [0.01, 2.2, -0.03], [-0.02, -0.03, 2.21]], "born_charges_e": [{"site": "Sr", "mean": 2.57, "tensor": [[2.63, 0.02, -0.05], [0.1, 2.57, -0.06], [0.06, -0.09, 2.52]]}, {"site": "Sb", "mean": 4.14, "tensor": [[4.05, 0.07, -0.05], [0.03, 4.16, -0.07], [-0.14, -0.05, 4.21]]}, {"site": "F1", "mean": -0.9, "tensor": [[-0.82, -0.23, 0.14], [-0.24, -1.1, 0.13], [0.1, 0.05, -0.8]]}, {"site": "F2", "mean": -0.99, "tensor": [[-1.09, 0.1, 0.36], [0.14, -0.93, -0.08], [0.32, -0.07, -0.95]]}, {"site": "F3", "mean": -0.78, "tensor": [[-0.67, 0.06, -0.1], [0.07, -0.7, 0.17], [-0.11, 0.19, -0.96]]}, {"site": "F4", "mean": -0.95, "tensor": [[-0.86, -0.29, -0.22], [-0.32, -1.19, -0.28], [-0.17, -0.24, -0.81]]}, {"site": "F5", "mean": -0.8, "tensor": [[-0.91, 0.12, 0.16], [0.12, -0.66, -0.09], [0.2, -0.11, -0.83]]}, {"site": "F6", "mean": -1.0, "tensor": [[-1.01, 0.16, -0.25], [0.16, -0.86, 0.25], [-0.22, 0.27, -1.12]]}], "infrared_active_frequencies_cm-1": [75, 84, 96, 124, 134, 153, 203, 214, 223, 246, 249, 254, 287, 310, 322, 510, 529, 605, 619, 682, 694], "permittivity_that_each_adds": [0.62, 0.63, 0.96, 0.18, 0.11, 0.36, 0.01, 0.02, 0.01, 0.25, 0.27, 0.25, 0.06, 0.16, 0.02, 0.05, 0.03, 0.05, 0.11, 0.05, 0.05], "other_optical_frequencies_cm-1": [56, 83, 103, 109, 141, 153, 187, 209, 224, 250, 264, 284, 316, 325, 333, 522, 541, 620, 626, 683, 714], "highest_polar_longitudinal_frequency_cm-1": 725}, "structure": {"cell": {"a": 4.785, "b": 4.815, "c": 8.762, "alpha": 100.92, "beta": 91.37, "gamma": 97.77}, "sites": [["Sr", "1a", 0, 0, 0], ["Sb", "2i", 0.4113, 0.3062, 0.7246], ["F", "2i", 0.1704, 0.9541, 0.717], ["F", "2i", 0.1295, 0.4531, 0.8615], ["F", "2i", 0.2404, 0.4049, 0.555], ["F", "2i", 0.3559, 0.3358, 0.2115], ["F", "2i", 0.3041, 0.8594, 0.3832], ["F", "2i", 0.4425, 0.7946, 0.0872]], "relaxed_in": "r²SCAN+rVV10", "starting_structure": "a guess, made by putting other elements into another crystal's structure, and relaxing or resizing it with learned potentials"}, "ground_state": {"method": "r²SCAN+rVV10", "program": "dft", "energy_above_hull_meV_per_atom": 0, "magnetic_order": "none"}, "notes_on_the_results": {"notes": ["Light that passes straight through the layers has indices of 1.480 and 1.487, which differ by 0.007.", "For a field straight across the layers the static permittivity is 5.13. Of the 4.26 that the ions add to the mean permittivity, 0.96 comes from the vibration at 96 cm⁻¹ (kinetic energy 72% Sr and 23% F), 0.63 from that at 84 cm⁻¹ (61% F and 36% Sr) and 0.62 from that at 75 cm⁻¹ (48% Sr and 47% F). The polar vibrations' mean frequency, weighted by what each adds and taken over inverse squares, is 110 cm⁻¹.", "The lowest optical vibration's kinetic energy is 51% Sb and 49% F, and the highest one's 81% F and 19% Sb.", "The structure's symmetry forbids piezoelectricity.", "The remaining notes are on the crystal's structure and ground state.", "The crystal's relaxation moved far from the starting structure."]}, "run_times": {"this_property": ["r²SCAN+rVV10 finite-difference Γ-point phonons with their ground state (15 atoms, 48 k-points): 76 s on 16 vCPUs (AMD EPYC).", "r²SCAN DFPT permittivity and Born charges with their ground state (15 atoms, 48 k-points, further k-points of its own for the field's response): 15 s on 16 vCPUs (AMD EPYC).", "Together these used 24 vCPU-minutes."]}}